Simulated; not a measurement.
{"material": "Pm-3n Nb₃Au(110) on R-3 ZnTiO₃(10-14)", "family": "metals on semiconductors and insulators", "design": {"substrate": "ZnTiO3", "film": "Nb3Au", "fit": 1}, "method": "One abrupt interface between two stoichiometric slabs in vacuum, at 0 K, with the film strained to the substrate. Indices are on the axes of each space group's standard setting. Each crystal was relaxed beforehand in r²SCAN+rVV10 in VASP. The learned potential PET-MAD ranked its faces and endings, and with D3 chose the arrangement, and but for magnetic metals and some other magnets set the film's thinning and inner displacements and each slab's far face, which DFT holds as they are. r²SCAN+rVV10 in our DFT code (PAW, 480 eV, dipole correction) relaxed up to 6 Å on each side of the interface, and the same atoms of each slab alone, for up to three pairs of endings. The values are those of the pair with the highest work of separation less the cost of its two cuts, which is the potential's less what the bare slabs gain in DFT. Band edges are those of the unstrained bulk crystals in HSE06, plus any spin–orbit shift from r²SCAN in VASP, lined up by the atoms' potentials in each slab's middle, and followed to the interface along any field there.", "check_against_measurements": {"summary": "The barriers were compared with published measurements on 249 pairs, whatever face was measured and with a pair's two barriers related by its measured gap, and were 0.45 eV off for electrons and 0.53 for holes (root mean square), with the largest misses on wide gaps. Their differences between two substrates under one metal beat predicting none, though for electrons only narrowly without the gaps of over 5 eV, but those between two metals on one substrate didn't: they were 0.44 eV off against 0.38, though 70% of those measured at 0.2 eV or more had the right sign. The works were compared with those of 62 pairs, mostly from liquid drops on ceramics or glass and then raised by 28% (the median by which the solid metals' calculated surface energies exceed their liquids' measured surface tensions), and were 0.76 J/m² too high on average, most of all on nitrides, SiC and diamond, and their differences were worse than predicting none (1.04 against 0.54 J/m²). The dipole is unchecked. Where two metals' barriers were calculated to differ by 0.65 eV or more, the measured difference was typically a third of that, so a ranking of metals is the calculation's, and may not hold in real contacts. The 25 electron barriers that were calculated at 0.6 eV or less, with 1.5 eV or more for holes, were 0.5 eV too low on average. About a fifth of the library was added after this comparison: most of its magnets, ordered alloys and semimetals, every crystal of over 24 atoms, and those with Pr, Nd or a noble gas. Eleven electron barriers with those metals, seven of them Cr's, were then 0.77 eV off, or 0.43 without Cr on BN, which was 2.2 eV too low. Three more were stopped unfinished.", "properties": {"electron barrier": {"bar": "missed, with an error in a change of substrate of 0.63 eV, against a bar of 0.40 and 1.31 for predicting no change", "least_change_taken_as_resolved": "0.65 eV"}, "hole barrier": {"bar": "missed, with an error in a change of substrate of 0.80 eV, against a bar of 0.40 and 1.71 for predicting no change", "least_change_taken_as_resolved": "0.8 eV"}}, "failed": {"a barrier's change between two metals on one substrate": "an error of 0.44 eV, against a bar of 0.40 and 0.38 for predicting no change", "work of separation": "an error in a change of 1.04 J/m², against a bar of 0.45 and 0.54 for predicting no change"}}, "known_limit": "Against measurements of liquid metals on crystals with a gap, this method's works of separation did worse than predicting no change. They are those of ideal, clean faces, and can be many times the measured ones, above all on diamond, SiC and nitrides. Our DFT code often warns that a k-mesh, which is shifted off Γ, lacks the crystal's symmetry. For 107 bulk crystals with that warning, the HSE06 gaps were within 0.1 eV of VASP's. Its effect on the slabs is untested.", "warnings": ["Nothing tests how far the two crystals would react in time, or whether this interface could be grown. Other faces, endings or oxygen contents can give very different values."], "caution": "Some of these results are doubtful; see the notes after them.", "substrate": {"formula": "ZnTiO3", "space_group": "R-3", "lattice_lengths_A": [5.069, 5.069, 13.822], "face": "(10-14)", "cells_in_the_ending": 1, "outer_planes_before_relaxing": "O, O₂ at 0.7 Å, ZnTi at 1.1 Å, ZnTi at 1.5 Å (the cut goes through a plane of O₂, and leaves it partly filled, with O)", "on_the_relaxed_bare_face": "each element's outermost atom lies at a depth of 0.0 Å for O, 1.0 Å for Ti and 1.1 Å for Zn", "hse06_gap_eV": 4.76, "r2scan_rvv10_gap_without_spin_orbit_coupling_eV": 3.45, "spin_orbit_coupling_included": true, "bare_ionisation_energy_eV": 8.35, "bare_electron_affinity_eV": 3.59}, "film": {"formula": "Nb3Au", "space_group": "Pm-3n", "lattice_lengths_A": [5.203, 5.203, 5.203], "face": "(110)", "cells_in_the_ending": 1, "outer_planes_before_relaxing": "Nb₂, Nb₂ at 0.9 Å, Au₂ at 1.8 Å, Nb₂ at 2.8 Å", "on_the_relaxed_bare_face": "each element's outermost atom lies at a depth of 0.0 Å for Nb and 1.4 Å for Au", "note": "The lattice lengths are the unstrained crystal's, and the bare levels the strained film's.", "bare_work_function_eV": 4.23}, "fit": "1 cell of Nb₃Au(110) on 1 of ZnTiO₃(10-14), with [001] along [1-210], in 37.8 Å² and 102 atoms; the film is strained by +1.2% and −2.6% in the plane and +0.4% along its normal", "values": {"electron_barrier_eV": 0.78, "hole_barrier_eV": 3.99, "work_of_separation_J_per_m2": 3.1, "shortest_distance_across_A": 2.12, "interface_dipole_eV": -0.13}, "standard_errors": {}, "definitions": {"electron_barrier_eV": "The substrate's conduction edge less the Fermi level.", "hole_barrier_eV": "The Fermi level less the substrate's valence edge.", "work_of_separation_J_per_m2": "The energy to part the interface into two relaxed slabs, with the film still strained.", "shortest_distance_across_A": "The shortest distance between an atom of the substrate and one of the film.", "interface_dipole_eV": "How far joining raises the film's levels against the substrate's, from where a common vacuum level puts them."}, "search": ["the learned potential PET-MAD, with D3's dispersion, relaxed 32 placings of 3 pairs of endings, and has a work of separation of 3.27 J/m² for this one", "ZnTiO₃ ends, before relaxing and in one cell of its face, in O, O₂ at 0.7 Å, ZnTi at 1.1 Å, ZnTi at 1.5 Å (the cut goes through a plane of O₂, and leaves it partly filled, with O)", "Nb₃Au ends, before relaxing and in one cell of its face, in Nb₂, Nb₂ at 0.9 Å, Au₂ at 1.8 Å, Nb₂ at 2.8 Å"], "other_endings": ["in the same DFT with Nb₃Au ending in Au, Nb₂ at 0.9 Å, Nb₂ at 1.8 Å, Nb₂ at 2.8 Å (the cut goes through a plane of Au₂, and leaves it partly filled, with Au), which ranks 0.71 J/m² behind: electron barrier 0.74 eV, hole barrier 4.02 eV, dipole +0.13 eV and work of separation 2.37 J/m², with a bare work function of 4.46 eV for Nb₃Au and Nb–O nearest across (its joined cell's furthest atom, of Ti, moved 0.74 Å)", "in the same DFT with Nb₃Au ending in Nb₂, Au₂ at 0.9 Å, Nb₂ at 1.8 Å, Nb₂ at 2.8 Å, which ranks 0.88 J/m² behind: electron barrier 1.31 eV, hole barrier 3.45 eV, dipole −1.03 eV and work of separation 2.24 J/m², with a bare work function of 3.87 eV for Nb₃Au and Nb–O nearest across (its joined cell's furthest atom, of Zn, moved 0.91 Å)"], "bonding": "shortest distance across 2.12 Å (Nb–O, the film's atom first); contacts within 1.17 times their covalent radii and 0.7 Å of both atoms' shortest: Nb–O 15.9 per nm² at 2.12–2.27 Å, Nb–Zn 7.9 per nm² at 2.74–2.81 Å", "structure": {"cell_A": [[5.069, 0.0, 0.0], [0.0, 7.449, 0.0], [0.0, 0.0, 46.08]], "symbols": "O O O Ti Zn Zn Ti O O O O O O Ti Zn Zn Ti O O O O O O Ti Zn Zn Ti O O O O O O Ti Zn Zn Ti O O O O O O Ti Zn Zn Ti O O O O O O Ti Zn Zn Ti O O O O O O Ti Zn Zn Ti O O O Nb Nb Au Au Nb Nb Nb Nb Nb Nb Au Au Nb Nb Nb Nb Nb Nb Au Au Nb Nb Nb Nb Nb Nb Au Au Nb Nb Nb Nb", "substrate_atoms": 70, "positions_from_the_learned_potential_A": [[3.49, 0.07, 6.52], [4.36, 4.83, 7.21], [0.75, 1.16, 7.21], [4.82, 6.61, 7.47], [4.94, 2.86, 7.67], [2.59, 4.57, 8.06], [2.38, 0.66, 7.82], [1.58, 6.26, 8.02], [3.1, 2.45, 8.21], [3.99, 7.14, 9.01], [0.97, 3.59, 9.18], [1.78, 0.89, 9.88], [3.35, 4.52, 9.99], [2.49, 2.58, 10.18], [2.51, 6.35, 10.3], [5.03, 0.45, 10.57], [5.05, 4.13, 10.68], [4.19, 2.24, 10.9], [0.7, 5.84, 10.97], [1.53, 3.18, 11.69], [3.52, 7.0, 11.89], [4.37, 4.36, 12.61], [0.85, 0.5, 12.64], [0.0, 6.08, 12.92], [0.0, 2.29, 12.99], [2.53, 3.91, 13.31], [2.53, 0.12, 13.38], [1.68, 5.7, 13.66], [3.23, 1.84, 13.69], [4.09, 6.65, 14.41], [0.98, 3.0, 14.61], [1.83, 0.36, 15.32], [3.39, 3.95, 15.36], [2.53, 2.08, 15.63], [2.53, 5.74, 15.71], [-0.0, 7.36, 16.02], [0.0, 3.57, 16.1], [4.22, 1.7, 16.37], [0.7, 5.29, 16.41], [1.55, 2.65, 17.12], [3.52, 6.45, 17.32], [4.37, 3.81, 18.04], [0.85, 7.4, 18.07], [-0.0, 5.53, 18.35], [0.0, 1.74, 18.42], [2.53, 3.36, 18.74], [2.53, 7.02, 18.81], [1.68, 5.15, 19.09], [3.23, 1.29, 19.12], [4.08, 6.1, 19.87], [0.96, 2.43, 20.05], [1.84, 7.28, 20.76], [3.37, 3.4, 20.78], [2.53, 1.53, 21.05], [2.46, 5.18, 21.07], [5.06, 6.87, 21.37], [5.04, 3.01, 21.51], [4.19, 1.15, 21.87], [0.65, 4.7, 21.89], [1.56, 2.14, 22.57], [3.27, 5.79, 22.81], [4.29, 3.26, 23.43], [0.65, 6.78, 23.36], [4.79, 5.02, 23.69], [0.12, 1.26, 23.83], [2.5, 2.79, 24.22], [2.24, 6.36, 24.28], [1.18, 4.96, 25.1], [2.81, 0.58, 24.74], [3.74, 5.37, 25.31], [2.61, 5.86, 39.56], [0.08, 4.26, 39.56], [0.08, 7.0, 38.88], [2.61, 3.13, 38.88], [2.61, 0.35, 37.95], [0.08, 2.33, 37.96], [1.35, 5.07, 37.03], [3.88, 5.06, 37.03], [2.62, 2.21, 36.16], [0.08, 0.47, 36.17], [0.08, 3.21, 35.2], [2.61, 6.92, 35.2], [2.62, 4.14, 34.3], [0.08, 5.99, 34.3], [1.35, 1.35, 33.37], [3.88, 1.34, 33.37], [2.61, 5.97, 32.44], [0.08, 4.16, 32.45], [0.08, 6.93, 31.53], [2.62, 3.2, 31.52], [2.62, 0.44, 30.6], [0.09, 2.27, 30.57], [1.37, 5.08, 29.68], [3.91, 4.99, 29.61], [2.61, 2.33, 28.77], [0.09, 0.37, 28.78], [0.11, 3.26, 27.79], [2.66, 6.85, 27.91], [2.56, 4.2, 26.69], [0.12, 5.88, 26.8], [1.39, 1.24, 26.29], [3.94, 1.37, 26.31]], "relaxed_positions_A": [[3.49, 0.07, 6.52], [4.36, 4.83, 7.21], [0.75, 1.16, 7.21], [4.82, 6.61, 7.47], [4.94, 2.86, 7.67], [2.59, 4.57, 8.06], [2.38, 0.66, 7.82], [1.58, 6.26, 8.02], [3.1, 2.45, 8.21], [3.99, 7.14, 9.01], [0.97, 3.59, 9.18], [1.78, 0.89, 9.88], [3.35, 4.52, 9.99], [2.49, 2.58, 10.18], [2.51, 6.35, 10.3], [5.03, 0.45, 10.57], [5.05, 4.13, 10.68], [4.19, 2.24, 10.9], [0.7, 5.84, 10.97], [1.53, 3.18, 11.69], [3.52, 7.0, 11.89], [4.37, 4.36, 12.61], [0.85, 0.5, 12.64], [0.0, 6.08, 12.92], [0.0, 2.29, 12.99], [2.53, 3.91, 13.31], [2.53, 0.12, 13.38], [1.68, 5.7, 13.66], [3.23, 1.84, 13.69], [4.09, 6.65, 14.41], [0.98, 3.0, 14.61], [1.83, 0.36, 15.32], [3.39, 3.95, 15.36], [2.53, 2.08, 15.63], [2.53, 5.74, 15.71], [0.0, 7.36, 16.02], [0.0, 3.57, 16.1], [4.22, 1.7, 16.37], [0.7, 5.29, 16.41], [1.55, 2.65, 17.12], [3.52, 6.45, 17.32], [4.37, 3.81, 18.04], [0.85, 7.4, 18.07], [0.0, 5.53, 18.35], [0.0, 1.74, 18.42], [2.53, 3.36, 18.74], [2.53, 7.02, 18.81], [1.68, 5.15, 19.09], [3.23, 1.29, 19.12], [4.1, 6.1, 19.85], [0.96, 2.43, 20.03], [1.84, 7.26, 20.74], [3.37, 3.4, 20.75], [2.52, 1.53, 21.06], [2.47, 5.18, 21.12], [5.07, 6.86, 21.4], [5.04, 3.02, 21.52], [4.19, 1.15, 21.84], [0.66, 4.7, 21.87], [1.55, 2.14, 22.54], [3.28, 5.83, 22.83], [4.28, 3.28, 23.4], [0.68, 6.77, 23.35], [4.79, 5.04, 23.69], [0.09, 1.26, 23.86], [2.5, 2.74, 24.24], [2.24, 6.37, 24.37], [1.16, 4.94, 25.13], [2.83, 0.6, 24.71], [3.74, 5.31, 25.3], [2.54, 5.86, 39.61], [0.01, 4.25, 39.61], [0.0, 6.99, 38.93], [2.54, 3.12, 38.93], [2.54, 0.35, 38.0], [0.01, 2.32, 38.01], [1.28, 5.07, 37.08], [3.81, 5.06, 37.08], [2.54, 2.2, 36.21], [0.01, 0.47, 36.22], [0.01, 3.2, 35.25], [2.54, 6.92, 35.25], [2.54, 4.13, 34.34], [0.01, 5.99, 34.35], [1.28, 1.34, 33.42], [3.81, 1.33, 33.42], [2.54, 5.97, 32.49], [0.01, 4.15, 32.5], [0.01, 6.93, 31.58], [2.54, 3.19, 31.57], [2.56, 0.44, 30.66], [0.03, 2.25, 30.64], [1.33, 5.12, 29.73], [3.87, 4.96, 29.66], [2.62, 2.35, 28.82], [0.1, 0.31, 28.81], [0.14, 3.24, 27.85], [2.67, 6.85, 27.91], [2.58, 4.16, 26.72], [0.12, 5.89, 26.79], [1.35, 1.22, 26.29], [3.93, 1.38, 26.34]], "largest_force_eV_per_A": 0.011}, "notes_on_the_results": {"warnings": ["ZnTiO₃'s bare levels, and so the dipole, are those of its partly filled plane, and may be far from a real surface's. So may the line-up, where the crystals hardly bond."]}, "run_times": ["structure search with the learned potential PET-MAD and D3 (102 atoms): 273 s on 16 vCPUs (Intel Xeon).", "r²SCAN+rVV10 potentials and edges of a bulk crystal in our DFT code (10 atoms): 10 s on 16 vCPUs (AMD EPYC).", "HSE06 band edges of a bulk crystal in our DFT code (10 atoms): 10 s on 16 vCPUs (AMD EPYC).", "r²SCAN+rVV10 relaxation of a slab in our DFT code, 7 runs (32 to 102 atoms): 33 to 656 s each on 16 vCPUs (AMD EPYC, Intel Xeon).", "r²SCAN+rVV10 single point of a slab in our DFT code, 7 runs (32 to 102 atoms): 45 to 215 s each on 16 vCPUs (AMD EPYC, Intel Xeon)."]}